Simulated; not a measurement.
{"property": "local vibrational modes of a defect", "host": "bixbyite In₂O₃", "formula": "In2O3", "defect": "an interstitial F", "symbol": "F_i", "charge": "-1", "space_group_of_the_host": "Ia-3", "series": ["Local modes of an interstitial atom in bixbyite In₂O₃", "Local modes of F_i in bixbyite In₂O₃, by charge", "Local modes of F_i(-1) across hosts"], "method": "Every value is calculated by DFT, and not measured, in the plane-wave PAW program VASP 6.6.1, and is in the meta-GGA r²SCAN unless it's under another method's name. The cell has 160 sites, on the lattice of r²SCAN in our DFT code, with one mean-value k-point, a cutoff of 500 eV and the PAW files F_GW_new, In_d and O_GW_new. Its charge has a uniform background, and its forces no correction for that. Each run began with a rough one in PBEsol, from neutral atoms, whose mismatch in charge can set off a BRMIX warning there. The form and spin that it starts from were the lowest at this charge in HSE06, in a search of many sites, shapes and spins in our DFT code, on an earlier build, in which this charge is stable for some Fermi levels. That leaves out states whose carrier spreads into the host's bands. Such a search misses a lower form in about 4% of cases. r²SCAN relaxed that start, and moved the light atom (F#1) by ±0.02 Å along three axes. The other force constants began as the perfect supercell's in r²SCAN, with guessed springs for new bonds. Those that a local mode needs were then calculated, by further moves along it, until at least 95% of it lay along calculated moves. That analysis is by our own code. To compare methods, r²SCAN, the screened hybrid HSE06 and the GGAs PBEsol and RPBE were each set to relax the defect in a cell of 80 sites with one k-point, and to move it there along the highest of those modes, up to three (only the highest of a degenerate set), allowing for a small change in their shape. All keep that one lattice. Each method's own would change its values. There is no dispersion term, spin–orbit coupling, temperature or zero-point expansion of the lattice.", "lab_check": "For modes of heavier atoms, r²SCAN passed a check against 45 measured lines in semiconductors, with none in an oxide. It found no mode for one. Its harmonic values of the rest were 2.0% off on average and 9% at worst, and its changes between defects in one host were 8% off, with the right sign in 269 of the 270 that were over 3%. HSE06 was about 2% off, and PBEsol and RPBE 3 to 4% too low. Over both H and heavier atoms, 45 isotope shifts were 4.6% off. Most of the measured lines were read in abstracts, reviews and tables, and no mode in a gap of the host's bands was among them.", "known_error": "Most defects' modes in such crystals differ by under 3% between this cell and a smaller one. But among those for which the smaller was given up, as here, they differed by up to 15%, and no cell larger than this one was tried. Harder PAW files at 950 eV changed 115 defects' modes by 0.5% on average and 7% at most. Moving every atom changed three defects' by at most 0.2%. A mode near a band's edge can count as local in one cell and not in another, and one can be missed if it's weakly localised, above all in a gap, or if it lies mostly on a displaced neighbour. Under 1,000 cm⁻¹ HSE06's values, which come from its forces, are now and then rough. ", "definitions": "A local mode here lies outside the perfect crystal's phonon bands (over 1% above their top, or in a gap and 2.5% clear of them), and has at least 30% of its kinetic energy on the light atoms and their neighbours. The defect's other atoms may have modes of their own, which are given apart, and only where they were calculated and lie over 2% above the bands. The point group is that of the atoms within about 3 Å of the defect, to 0.05 Å. Modes that it makes degenerate are given as one, at their mean, since the cell's shape and its k-points can split them, and can lower the point group too. Wavenumbers are harmonic unless they're called anharmonic, and are for each element's commonest isotope. Whether a mode shows in infrared absorption or Raman scattering isn't calculated. A light atom's force constants and own wavenumbers are with every other atom held, along its three principal axes, and aren't lines of a spectrum. Its quartiles are those of the wavenumbers among which its kinetic energy along that axis is shared once all atoms move. Inside the host's bands these are rough, since they rest mostly on the perfect crystal's force constants, and are no sharp lines. A small v is a vacancy.", "notes": ["The perfect host's force constants were calculated with the PAW file In_d_GW in place of In_d.", "It probably has at least one mode outside the host's bands that wasn't calculated, and so isn't listed.", "A smaller cell, of 80 sites, was tried first and given up. A light atom's bond came out 1.8% off the search's.", "HSE06 has no value for a mode that may mix strongly with others in that method, or that it found unstable.", "PBEsol has no value for a mode that may mix strongly with others in that method, or that it found unstable.", "RPBE has no value for a mode that may mix strongly with others in that method, or that it found unstable."], "structure_in_r²SCAN": {"shape": "One F lies between the sites, with 4 In at 2.23 to 2.41 Å and 6 O at 2.45 to 2.54 Å.", "point_group": "C3", "atoms_Å": {"F#1": "0.000 0.000 0.000", "In#2": "1.034 -1.391 1.409", "In#3": "1.391 1.410 -1.035", "In#4": "-1.410 -1.034 -1.392", "In#5": "-1.390 1.390 1.390", "O#6": "-0.589 -2.376 0.095", "O#7": "-0.096 0.589 -2.377", "O#8": "2.376 0.095 0.589", "O#9": "-0.012 0.110 2.540", "O#10": "-0.110 2.540 0.011", "O#11": "-2.540 0.012 0.110", "O#12": "-0.502 0.044 -5.019", "O#13": "-0.043 -5.018 0.502", "O#14": "5.018 0.503 0.043"}, "largest_force_left_eV/Å": 0.008}, "electrons_in_r²SCAN": {"net_spin_μB": 0, "least_gap_within_one_spin_at_the_k_point_eV": 2.29, "energies_of_other_net_spins_above_it_unrelaxed_with_80_sites_and_one_k_point_eV": {"2 μB": 2.53}}, "top_of_the_host's_phonon_bands_in_r²SCAN": "628 cm⁻¹, from the force constants of a perfect cell of 160 sites. Those lack the long-range field of the longest longitudinal optical waves, which may lie higher, or in a gap. Without that field a gap among the optical bands can also close, and a mode in it then isn't listed.", "local_modes": [{"r²SCAN_wavenumber_cm⁻¹": 653, "degeneracy": 2, "split_in_this_cell_into_cm⁻¹": [654, 653], "lies": "4% above the host's phonon bands, but so near them that the longest longitudinal optical waves, which the cell lacks, may reach it", "motion": "It's mostly a motion of other atoms, with under a tenth of its kinetic energy on F#1.", "shares_of_its_kinetic_energy": {"O#7": 0.18, "O#8": 0.18, "O#6": 0.17, "O#12": 0.07, "O#14": 0.07, "O#13": 0.07, "F#1": 0.03}, "by_method_with_80_sites_and_one_k_point_cm⁻¹": {"r²SCAN": 671, "HSE06": 671, "PBEsol": 649, "RPBE": 667}, "methods'_range_as_%_of_their_mean": 3.4}, {"r²SCAN_wavenumber_cm⁻¹": 270, "degeneracy": 2, "split_in_this_cell_into_cm⁻¹": [270, 269], "lies": "in the gap between the host's phonon bands, from 259 to 290 cm⁻¹, but so near them that the longest longitudinal optical waves, which the cell lacks, may reach it", "motion": "It's mostly a motion of other atoms, with under a tenth of its kinetic energy on F#1.", "shares_of_its_kinetic_energy": {"F#1": 0.08, "O#6": 0.05, "O#8": 0.05, "O#7": 0.05, "In#2": 0.03, "In#3": 0.03, "In#4": 0.02}, "note": "In a cell of 80 sites with one k-point it changed its shape, or by over 6%, so its value is less sure, and the methods aren't compared on it."}], "light_atoms_in_r²SCAN": [{"atom": "F#1", "neighbours_Å": {"In#2": 2.234, "In#3": 2.235, "In#4": 2.235, "In#5": 2.408, "O#6": 2.45, "O#8": 2.45, "O#7": 2.45, "O#9": 2.542, "O#11": 2.543, "O#10": 2.543}, "principal_axes": [{"axis": "-0.21 0.58 -0.79", "force_constant_eV/Å²": 11.7, "own_wavenumber_cm⁻¹": 409, "quartiles_cm⁻¹": [310, 360, 490]}, {"axis": "0.79 0.58 0.21", "force_constant_eV/Å²": 11.6, "own_wavenumber_cm⁻¹": 408, "quartiles_cm⁻¹": [300, 360, 480]}, {"axis": "0.58 -0.58 -0.58", "force_constant_eV/Å²": 5.03, "own_wavenumber_cm⁻¹": 268, "quartiles_cm⁻¹": [170, 190, 220]}]}], "bonds_by_method_with_80_sites_and_one_k_point_Å": {"mean from F#1 to In#2, In#3 and In#4": {"r²SCAN": 2.219, "HSE06": 2.216, "PBEsol": 2.222, "RPBE": 2.23}}, "host_crystal": {"primitive_cell_Å": ["5.0785 5.0785 5.0785", "5.0785 -5.0785 -5.0785", "-5.0785 5.0785 -5.0785"], "supercell_matrices": {"160 sites": [[-1, 1, 0], [-1, -1, -2], [-1, -2, -1]], "80 sites": [[1, 0, 1], [0, 1, 1], [-1, -1, 0]]}}, "run_times": ["r²SCAN relaxation, force constants and local modes, in VASP, in the small cell (81 atoms): 7,567 s on 16 vCPUs (AMD EPYC).", "r²SCAN relaxation, force constants and local modes, in VASP, in the main cell (161 atoms): 20,598 s on 32 vCPUs (AMD EPYC).", "r²SCAN relaxation and displacements, in VASP, in the small cell (81 atoms): 896 s on 16 vCPUs (AMD EPYC).", "HSE06 relaxation and displacements, in VASP, in the small cell (81 atoms): 2,830 s on 32 vCPUs (AMD EPYC).", "PBEsol relaxation and displacements, in VASP, in the small cell (81 atoms): 705 s on 16 vCPUs (AMD EPYC).", "RPBE relaxation and displacements, in VASP, in the small cell (81 atoms): 563 s on 16 vCPUs (AMD EPYC).", "r²SCAN single point at another spin, in VASP, in the small cell (81 atoms): 262 s on 16 vCPUs (Intel Xeon)."]}